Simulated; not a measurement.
{"property": "cleavage with guests", "host": "MoSi2", "host_structure": "C11b", "plane": "(0 0 1)", "guest": "Pd on Mo sites", "coverage": "2.44 per nm², which is 1 in 4 of the plane's own cells", "series": ["The cleavage of C11b MoSi2 on (0 0 1), with guests on Mo sites, 1 in 4 cells", "The cleavage of C11b MoSi2 on (0 0 1), with Pd on Mo sites"], "definition": "The guests lie in an ordered sheet at the cut. The work of separation is the energy to part the crystal at a cut, per unit area, and so is the sum of the two new faces' energies. The rigid one moves the two sides apart with no atom relaxed, and the traction is its slope with the opening. The relaxed work's change for each guest is the guest's energy on the new face less that in the crystal, which is the segregation energy in Rice and Wang's theory of embrittlement. A negative one weakens the crystal. The number of guests is fixed, as in a fast fracture, and every cell is neutral. The relaxed work takes them from their lowest form in the crystal to their lowest on a face, and the rigid one parts the crystal as it has relaxed around them. The rigid values are those of one cut. The cut one layer further along, or one that leaves the guests on the other half, can be weaker. Other defects of the same atoms in the crystal, such as an interstitial guest beside a vacancy, weren't searched, and may be lower. The z axis is the plane's normal, so a slab's upper face is (0 0 1).", "method": "r²SCAN in VASP 6.6.1 (a patched build), on 36 sites that are 11.7 Å thick, in a cell of 6.40 × 6.40 Å, with about 12.5 Å of vacuum once they're apart. The learned potential PET-MAD ranked the plane's cuts, of which r²SCAN's lowest was taken, and searched the clean faces for a reconstruction in this cell. It then relaxed the guest from the faces' outermost Mo sites, and from each sort of Mo site in the crystal, in 22 relaxations. r²SCAN relaxed the lowest forms, and every value and structure here is DFT's. In the crystal the plane's lattice and the cell's lean were held, and its height relaxed on the coarser mesh, so the traction at no opening isn't quite zero. Moments were tried with the guest in the crystal and on a face. In the guest's relaxations, the host's own atoms were given moments only on a face whose clean form has some. Proposed forms in which a layer peels off were left out, since in a metastable crystal they begin another phase. So were clean faces on which the search's heat or hard shakes had put an atom on another element's site, or sunk one metal below another, which takes diffusion. The slab's middle, with 12 of its atoms, was held as in the crystal. The rest was relaxed on 16 k-points, and the energy is on 49 k-points, with Methfessel–Paxton smearing of 0.2 eV and, where its faces differ, a dipole correction. A relaxation had that only if the slab has a gap and its two vacuum levels differ by over 1 eV. The closed cell has the same points in the plane, and its cut was opened by lengthening its third vector, with fewer points along that as it opens, which can move the curve's tail by up to 3% of the work. All values are from plane waves to 600 eV and the PAW datasets Mo_sv_GW, Si and Pd_sv_GW. Stresses were corrected for the basis's Pulay stress. Moments, parallel on each face, were tried on any d elements among the atoms that lose bonds. A magnetic state is given if it's over 4 meV lower, so where moments are just setting in, a traction can be too high by a few per cent of the peak. PBEsol, RPBE and r²SCAN+rVV10 repeated the key energies, and the traction at r²SCAN's peak, as single points on its structures, strained to their own lattices, but for r²SCAN+rVV10, which is on r²SCAN's. The other functionals had the starting moments of r²SCAN's magnetic states, and tried no others. Bader's charges are from critic2. Neighbours are listed out to 3.14 Å, or to 1.22 times the nearest one's distance if that is more, and gaps are those on the k-mesh. There is no spin–orbit coupling, zero-point motion or temperature.", "known_errors": "Values of this sort haven't been checked against measurements. In a few tests, a finer k-mesh, a thicker slab or single points in a second code, our DFT code, moved a guest's change in the relaxed work by about 0.01 eV, or under 1% of its cell's work. A harder search of 9 random cases moved none by over 0.01 eV. Those forms are included, but a face, or a guest on a site, may have a lower one too. The changes in the rigid work and the traction depend far more on the guest's form, and on how it lies to the cut: with N in AlN, two equally low forms give the first as 0.0 and −1.0 eV. ", "doubts": ["Some of these results are doubtful; see the notes after them."], "change_in_the_relaxed_work_eV_per_guest": {"r2SCAN": -2.0, "PBEsol": -1.89, "RPBE": -1.8, "r2SCAN+rVV10": -2.02}, "agreement_on_that_change": "The methods agree on the sign. They span 0.22 eV, or 11% of their mean size.", "change_in_the_relaxed_work_percent": {"r2SCAN": -15.9, "PBEsol": -14.1, "RPBE": -15.9, "r2SCAN+rVV10": -14.4}, "change_in_the_rigid_work_eV_per_guest": {"r2SCAN": -1.87, "PBEsol": -1.8, "RPBE": -1.73, "r2SCAN+rVV10": -1.88}, "change_in_the_peak_traction_percent": {"r2SCAN": -10.3, "PBEsol": -10.8, "RPBE": -11.4, "r2SCAN+rVV10": -10.1}, "agreement_on_the_traction's_change": "The methods agree on the sign. They span 1.3 percentage points, or 12% of their mean size.", "relaxed_work_of_separation_J_per_m2": {"with_guests": {"r2SCAN": 4.14, "PBEsol": 4.53, "RPBE": 3.65, "r2SCAN+rVV10": 4.69}, "clean": {"r2SCAN": 4.93, "PBEsol": 5.27, "RPBE": 4.35, "r2SCAN+rVV10": 5.48}}, "peak_traction_GPa": {"with_guests": {"r2SCAN": 31.7, "PBEsol": 32.0, "RPBE": 28.5, "r2SCAN+rVV10": 32.7}, "clean": {"r2SCAN": 35.4, "PBEsol": 35.8, "RPBE": 32.2, "r2SCAN+rVV10": 36.3}}, "cut": {"bonds_broken_in_the_cell": "8 Mo–Si of 2.62 Å, 16 Si–Si of 2.63 Å", "outermost_atoms": "4 Si on both faces", "gap_between_its_atomic_planes_ang": 1.33}, "perfect_crystal_r2SCAN": {"space_group": "I4/mmm (139)", "conventional_cell_to_which_the_indices_refer": {"a_ang": 3.202, "c_ang": 7.817}, "atoms": [{"element": "Si", "neighbours_ang": "1 Si at 2.575, 4 Mo at 2.605, 1 Mo at 2.621, 4 Si at 2.628", "bader_charge_e": -0.05}, {"element": "Mo", "neighbours_ang": "8 Si at 2.605, 2 Si at 2.621", "bader_charge_e": 0.09}]}, "guest_in_the_crystal_r2SCAN": {"distance_from_the_cut's_middle_ang": 1.96, "neighbours_ang": "8 Si at 2.623, 2 Si at 2.698", "bader_charge_e": -0.66, "expansion_along_the_normal_ang": 0.01, "starts_on_the_coarser_mesh": [{"start": "one of the search's", "ended": "as the one given"}], "structure": {"cell_ang": [[6.404, 0.0, 0.0], [0.0, 6.404, 0.0], [-1.601, -1.601, 11.737]], "atoms_ang": ["Si 0.000 0.000 0.641", "Mo 1.600 -1.602 1.948", "Si 0.003 -0.003 3.246", "Si 1.603 -1.599 4.575", "Mo 3.204 -3.203 5.871", "Si 1.601 -1.601 7.144", "Si 3.190 -3.190 8.487", "Si 3.190 -3.190 11.074", "Si 0.001 3.203 0.742", "Mo 1.599 1.602 1.953", "Si 0.002 3.204 3.258", "Si 1.605 1.598 4.579", "Mo 3.203 0.001 5.877", "Si 1.601 1.601 7.184", "Si 3.190 -0.012 8.487", "Mo 4.803 -1.601 9.781", "Si 3.189 -0.013 11.075", "Si 3.202 0.000 0.681", "Mo 4.804 -1.603 1.953", "Si 3.200 -0.002 3.250", "Si 4.800 -1.598 4.579", "Mo 6.402 -3.204 5.867", "Si 4.803 -1.601 7.184", "Si 6.417 -3.189 8.487", "Mo 8.005 -4.803 9.781", "Si 6.416 -3.190 11.074", "Si 3.203 3.202 0.641", "Mo 4.805 1.603 1.957", "Si 3.199 3.205 3.246", "Si 4.801 1.599 4.566", "Mo 6.403 0.002 5.871", "Si 4.802 1.600 7.083", "Si 6.416 -0.012 8.487", "Mo 8.005 -1.601 9.781", "Si 6.416 -0.012 11.074", "Pd 4.803 -4.803 9.781"]}}, "guest_on_a_face_r2SCAN": {"face": "upper", "height_over_the_host's_outermost_atom_ang": -1.52, "neighbours_ang": "1 Si at 2.373, 4 Si at 2.568, 4 Si at 2.602", "bader_charge_e": -0.9, "work_function_eV": {"upper_face": 4.96, "lower_face": 4.6}, "starts_on_the_coarser_mesh": [{"start": "one of the search's", "ended": "as the one given"}], "structure": {"cell_ang": [[6.404, 0.0, 0.0], [0.0, 6.404, 0.0], [0.0, 0.0, 22.9]], "atoms_ang": ["Si -0.002 0.002 6.366", "Mo 1.601 -1.601 7.566", "Si 0.001 -0.001 8.852", "Si 1.601 -1.601 10.159", "Mo 3.202 -3.202 11.446", "Si 1.601 -1.601 12.734", "Si 3.143 -3.143 14.064", "Si 3.308 -3.308 16.629", "Si -0.002 3.200 6.366", "Mo 1.602 1.601 7.568", "Si 0.001 3.203 8.852", "Si 1.601 1.601 10.159", "Mo 3.202 0.000 11.446", "Si 1.601 1.601 12.734", "Si 3.144 -0.058 14.064", "Mo 4.804 -1.600 15.362", "Si 3.311 0.109 16.628", "Si 3.205 0.002 6.366", "Mo 4.804 -1.601 7.568", "Si 3.201 -0.001 8.852", "Si 4.803 -1.601 10.159", "Mo 6.404 -3.202 11.446", "Si 4.803 -1.601 12.734", "Si 6.463 -3.143 14.064", "Mo 8.005 -4.803 15.362", "Si 6.296 -3.310 16.628", "Si 3.205 3.200 6.366", "Mo 4.803 1.601 7.574", "Si 3.201 3.203 8.852", "Si 4.803 1.601 10.159", "Mo 6.404 0.000 11.446", "Si 4.803 1.601 12.734", "Si 6.462 -0.058 14.065", "Mo 8.006 -1.601 15.393", "Si 6.293 0.111 16.627", "Pd 4.799 -4.799 15.107"]}}, "clean_slab_r2SCAN": {"work_function_eV": 4.6, "largest_move_from_the_crystal's_sites_ang": 0.11}, "rigid_opening_with_guests_r2SCAN": {"columns": ["opening_ang", "energy_J_per_m2", "traction_GPa"], "rows": ["0 | 0.0 | 0.02", "0.25 | 0.371 | 25.2", "0.45 | 0.95 | 31.3", "0.53 | 1.202 | 31.7", "0.65 | 1.579 | 31.0", "0.9 | 2.301 | 26.4", "1.4 | 3.307 | 14.0", "2.2 | 3.973 | 4.49", "apart | 4.309 | –"]}, "rigid_opening_clean_r2SCAN": {"columns": ["opening_ang", "energy_J_per_m2", "traction_GPa"], "rows": ["0 | 0.0 | 0.0", "0.25 | 0.401 | 27.4", "0.45 | 1.034 | 34.5", "0.58 | 1.489 | 35.4", "0.65 | 1.736 | 35.1", "0.9 | 2.577 | 31.8", "1.4 | 3.857 | 18.7", "2.2 | 4.687 | 5.09", "apart | 5.039 | –"]}, "notes_on_the_results": {"doubts": ["With the guest, the forces on the slab's held middle reach 1.1 eV/Å, so a thicker slab may give a lower change."]}, "run_times": ["r²SCAN relaxation of the crystal, in VASP (3 atoms): 440 s on 16 vCPUs (AMD EPYC).", "a search of cuts and their faces on the learned potential PET-MAD (9 atoms): 59 s on 16 vCPUs (Intel Xeon).", "r²SCAN relaxation of a slab, in VASP (9 atoms): 159 s on 16 vCPUs (Intel Xeon).", "r²SCAN trial of moments, in VASP (9 atoms): 284 s on 16 vCPUs (AMD EPYC).", "r²SCAN relaxation of a slab, from a shake, in VASP (9 atoms): 330 s on 16 vCPUs (AMD EPYC).", "a search of faces in a wider cell on the learned potential PET-MAD (36 atoms): 459 s on 16 vCPUs (AMD EPYC).", "r²SCAN relaxation of a slab, in VASP, 2 runs (36 atoms): 299 to 2,975 s each on 32 vCPUs (AMD EPYC).", "r²SCAN trial of moments, in VASP, 3 runs (36 atoms): 649 to 1,728 s each on 32 vCPUs (AMD EPYC, Intel Xeon).", "r²SCAN relaxation of a slab, from a shake, in VASP (36 atoms): 1,895 s on 32 vCPUs (AMD EPYC).", "a search of a guest's sites on the learned potential PET-MAD (36 atoms): 84 s on 16 vCPUs (AMD EPYC).", "r²SCAN single point of the closed cell, in VASP, 3 runs (36 atoms): 225 to 665 s each on 32 vCPUs (AMD EPYC, Intel Xeon).", "r²SCAN single point of a slab, in VASP, 4 runs (36 atoms): 482 to 2,821 s each on 32 vCPUs (AMD EPYC, Intel Xeon).", "r²SCAN single point of a partly opened cut, in VASP, 14 runs (36 atoms): 503 to 1,108 s each on 32 vCPUs (AMD EPYC, Intel Xeon).", "PBEsol relaxation of the crystal, in VASP (3 atoms): 74 s on 16 vCPUs (AMD EPYC).", "PBEsol single point of the closed cell, in VASP, 2 runs (36 atoms): 348 to 383 s each on 32 vCPUs (AMD EPYC, Intel Xeon).", "PBEsol single point of a slab, in VASP, 4 runs (36 atoms): 273 to 660 s each on 32 vCPUs (AMD EPYC).", "PBEsol single point of a partly opened cut, in VASP, 2 runs (36 atoms): 374 to 897 s each on 32 vCPUs (AMD EPYC).", "RPBE relaxation of the crystal, in VASP (3 atoms): 117 s on 16 vCPUs (AMD EPYC).", "RPBE single point of the closed cell, in VASP, 2 runs (36 atoms): 337 to 465 s each on 32 vCPUs (AMD EPYC, Intel Xeon).", "RPBE single point of a slab, in VASP, 4 runs (36 atoms): 384 to 747 s each on 32 vCPUs (AMD EPYC).", "RPBE single point of a partly opened cut, in VASP, 2 runs (36 atoms): 376 to 811 s each on 32 vCPUs (AMD EPYC, Intel Xeon).", "r²SCAN+rVV10 single point of the closed cell, in VASP, 2 runs (36 atoms): 371 to 690 s each on 32 vCPUs (AMD EPYC).", "r²SCAN+rVV10 single point of a slab, in VASP, 4 runs (36 atoms): 496 to 940 s each on 32 vCPUs (AMD EPYC).", "r²SCAN+rVV10 single point of a partly opened cut, in VASP, 2 runs (36 atoms): 869 to 942 s each on 32 vCPUs (AMD EPYC).", "r²SCAN relaxation of the crystal with its guest, in VASP (36 atoms): 820 s on 32 vCPUs (AMD EPYC)."]}